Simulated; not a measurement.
{"formula": "K3YAs2O6", "space_group": "P-3m1", "property": "effective masses", "method": {"name": "r²SCAN without spin–orbit coupling or phonons, as the bare bands' conductivity masses, averaged over each edge's carriers at 300 K", "program": "The DFT code and BoltzTraP2 26.3.1", "known_error": "In our tests against HSE06 with spin–orbit coupling, r²SCAN's mean masses were 8% off for the electrons of 12 semiconductors and 13% off for the holes of nine, which were mostly too light."}, "notes": ["A carrier's mass is the harmonic mean over directions.", "The distance to the next band is the least at one k-point, among the states within 0.1 eV of the edge.", "The remaining notes are on the crystal's structure and ground state.", "The gap in r²SCAN is typically 20 to 30% too narrow, by our tests."], "values": {"electron_mass_mₑ": 1.3, "electron_masses_by_direction_mₑ": {"in the ab plane": 1.3, "along c": 1.2}, "electron_density_of_states_mass_mₑ": 1.9, "effective_density_of_conduction_states_at_300_K_per_cm3": 6.8e+19, "conduction_bottom_at": "K", "distance_to_the_next_conduction_band_eV": 0.62, "hole_mass_mₑ": 1.5, "hole_masses_by_direction_mₑ": {"in the ab plane": 1.4, "along c": 2.0}, "hole_density_of_states_mass_mₑ": 1.5, "effective_density_of_valence_states_at_300_K_per_cm3": 4.5e+19, "valence_top_at": "Γ", "distance_to_the_next_valence_band_eV": 0.77}, "structure": {"cell": {"a": 5.848, "c": 7.011}, "sites": [["K", "1a", 0, 0, 0], ["K", "2d", "1/3", "2/3", 0.336], ["Y", "1b", 0, 0, 0.5], ["As", "2d", "1/3", "2/3", 0.8049], ["O", "6i", 0.1789, 0.8211, 0.69]], "relaxed_in": "r²SCAN", "starting_structure": "a guess, made by putting other elements into another crystal's structure, and relaxing or resizing it with learned potentials"}, "ground_state": {"method": "r²SCAN", "program": "dft", "energy_above_hull_meV_per_atom": 0, "magnetic_order": "none"}, "run_times": {"this_property": ["r²SCAN single point with band energies (12 atoms, 4×4×4 k-mesh, bands at 38 k-points): 6 s on 4 vCPUs (AMD EPYC).", "r²SCAN single point with band energies, 4 runs (12 atoms, 4×4×4 k-mesh): from 4 s (bands at 231 k-points) to 15 s (bands at 320 k-points) on 16 vCPUs, summing to 40 s.", "BoltzTraP2, band interpolation and Boltzmann transport (12 atoms, 4 bands, 486 irreducible k-points): 4 s on 4 vCPUs (AMD EPYC).", "Together these used 11 vCPU-minutes."]}}